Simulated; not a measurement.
{"formula": "KCmTe4", "space_group": "P4/nbm", "property": "altermagnetism and spin splitting", "method": {"name": "r²SCAN+rVV10", "program": "dft", "known_error": "Its classing of a given order agreed with a second analysis for all 137 antiferromagnets in our tests, so it is as sure as the calculated order and structure."}, "notes": ["In the calculated order, spins are opposed in half of the Cm–Cm pairs at 4.86 Å and in all at 6.88 Å. The real crystal's pattern can be another.", "The values leave out spin–orbit coupling.", "The remaining notes are on the crystal's structure and ground state.", "Nearly all the compounds of Cm from which the hull is built are copies of like elements' compounds, so a missing competing phase is likelier than usual.", "Without spin–orbit coupling, a narrow gap in r²SCAN+rVV10 of a compound of Sb, Te, Hg or Tl can be too wide as well as too narrow.", "r²SCAN+rVV10 can choose the wrong magnetic order, or give one to a crystal that really has none."], "caution": "The crystal's structure or ground state is in some doubt; see the notes after the results.", "values": {"is_altermagnet": false, "largest_spin_moment_within_a_sphere_μB": 6.89}, "structure": {"origin_choice": 2, "cell": {"a": 6.876, "c": 8.656}, "sites": [["K", "2a", 0.25, 0.25, 0], ["Cm", "2b", 0.25, 0.25, 0.5], ["Te", "8m", 0.1062, 0.8938, 0.2837]], "relaxed_in": "r²SCAN+rVV10", "starting_structure": "a guess, made by putting other elements into another crystal's structure, with its cell estimated from like compounds, by learned potentials and a fit to DFT's volumes"}, "ground_state": {"method": "r²SCAN+rVV10", "program": "dft", "energy_above_hull_meV_per_atom": 0, "magnetic_order": "antiferromagnetic"}, "notes_on_the_results": {"notes": ["It isn't an altermagnet, since a translation takes one spin's atoms to the other's, which makes the two spins' bands the same at every k-point. None of the orders that were searched is one.", "The remaining notes are on the crystal's structure and ground state.", "The ground state's band edges weren't searched for again with spin–orbit coupling, so its gap with that may be too wide."]}}